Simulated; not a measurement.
{"material": "P-3m1 SrMg₂Sb₂(0001) on P-1 HfZrO₄(110) [baddeleyite (110)]", "family": "junctions of semiconductors and insulators", "design": {"substrate": "HfZrO4", "film": "SrMg2Sb2", "fit": 1}, "method": "One abrupt interface between two stoichiometric slabs in vacuum, at 0 K, with the film strained to the substrate. Indices are on the axes of each space group's standard setting. Each crystal was relaxed beforehand in r²SCAN+rVV10 in VASP. The learned potential PET-MAD ranked its faces and endings, and with D3 chose the arrangement, and but for magnetic metals and some other magnets set the film's thinning and inner displacements and each slab's far face, which DFT holds as they are. r²SCAN+rVV10 in our DFT code (PAW, 480 eV, dipole correction) relaxed up to 6 Å on each side of the interface, and the same atoms of each slab alone, for up to three pairs of endings. The values are those of the pair with the highest work of separation less the cost of its two cuts, which is the potential's less what the bare slabs gain in DFT. Band edges are those of the unstrained bulk crystals in HSE06, plus any spin–orbit shift from r²SCAN in VASP, lined up by the atoms' potentials in each slab's middle, and followed to the interface along any field there.", "check_against_measurements": {"summary": "The valence offsets were compared with published measurements on 103 pairs, whatever face was measured, and the conduction offsets on 40, many of them derived from measured gaps. They were 0.91 and 0.93 eV off (root mean square). Half of the valence offsets were within 0.38 eV, but 19 missed by over 1 eV, and the worst by 3.9 eV. Sorted afterwards, those with a face that is said to be made neutral by a partly filled plane, or with a warning of a field, did no better than predicting no change, and those with a gap of over 6 eV were about 1.2 eV off. The work and the dipole are unchecked. About a fifth of the library was added after this comparison: most of its magnets, ordered alloys and semimetals, every crystal of over 24 atoms, and those with Pr, Nd or a noble gas.", "properties": {"valence offset": {"bar": "missed, with a mean error in a change of 0.92 eV, against a bar of 0.35 and 1.76 for predicting no change", "least_change_taken_as_resolved": "0.95 eV"}, "conduction offset": {"bar": "missed, with a mean error in a change of 0.70 eV, against a bar of 0.35 and 1.42 for predicting no change", "least_change_taken_as_resolved": "0.95 eV"}}}, "warnings": ["HfZrO₄ is a small ordered cell, which stands for a crystal whose mixed atoms are usually disordered. Its gap and band edges may differ from a random one's by a few tenths of an eV.", "Nothing tests how far the two crystals would react in time, or whether this interface could be grown. Other faces, endings or oxygen contents can give very different values."], "caution": "Some of these results are doubtful; see the notes after them.", "substrate": {"formula": "HfZrO4", "space_group": "P-1", "lattice_lengths_A": [5.118, 5.194, 5.295], "face": "(110)", "cells_in_the_ending": 1, "outer_planes_before_relaxing": "ZrO₃, Hf at 0.5 Å, O at 0.8 Å, O at 1.5 Å", "on_the_relaxed_bare_face": "each element's outermost atom lies at a depth of 0.0 Å for O, 0.4 Å for Zr and 0.5 Å for Hf", "hse06_gap_eV": 5.37, "r2scan_rvv10_gap_without_spin_orbit_coupling_eV": 4.29, "spin_orbit_coupling_included": true, "bare_ionisation_energy_eV": 6.95, "bare_electron_affinity_eV": 1.58}, "film": {"formula": "SrMg2Sb2", "space_group": "P-3m1", "lattice_lengths_A": [4.714, 4.714, 7.824], "face": "(0001)", "cells_in_the_ending": 1, "outer_planes_before_relaxing": "Mg, Sb at 0.9 Å, Sr at 2.9 Å", "on_the_relaxed_bare_face": "each element's outermost atom lies at a depth of 0.0 Å for Mg, 0.6 Å for Sb and 2.7 Å for Sr", "note": "The lattice lengths are the unstrained crystal's, and the bare levels the strained film's.", "hse06_gap_eV": 1.29, "r2scan_rvv10_gap_without_spin_orbit_coupling_eV": 1.3, "spin_orbit_coupling_included": true, "bare_ionisation_energy_eV": 4.05, "bare_electron_affinity_eV": 2.76}, "fit": "6 cells of SrMg₂Sb₂(0001) on 3 of HfZrO₄(110), with [1-100] along [1-1-1], in 114.9 Å² and 270 atoms; the film is strained by +4.2% and −4.5% in the plane and +0.4% along its normal", "values": {"valence_offset_eV": 3.86, "conduction_offset_eV": -0.21, "work_of_separation_J_per_m2": 1.19, "shortest_distance_across_A": 1.93, "interface_dipole_eV": 0.96, "alignment": "straddling (type I), with the lower conduction edge in SrMg₂Sb₂ and the higher valence edge in SrMg₂Sb₂"}, "standard_errors": {}, "definitions": {"valence_offset_eV": "The film's valence edge less the substrate's.", "conduction_offset_eV": "The film's conduction edge less the substrate's.", "work_of_separation_J_per_m2": "The energy to part the interface into two relaxed slabs, with the film still strained.", "shortest_distance_across_A": "The shortest distance between an atom of the substrate and one of the film.", "interface_dipole_eV": "How far joining raises the film's levels against the substrate's, from where a common vacuum level puts them."}, "search": ["the learned potential PET-MAD, with D3's dispersion, relaxed 32 placings, and has a work of separation of 1.30 J/m² for this one", "HfZrO₄ ends, before relaxing and in one cell of its face, in ZrO₃, Hf at 0.5 Å, O at 0.8 Å, O at 1.5 Å", "SrMg₂Sb₂ ends, before relaxing and in one cell of its face, in Mg, Sb at 0.9 Å, Sr at 2.9 Å", "HfZrO₄'s indices are on its ordered cell's axes, and its (110) is the (110) face of its parent baddeleyite"], "other_endings": [], "bonding": "shortest distance across 1.93 Å (Mg–O, the film's atom first); contacts within 1.17 times their covalent radii and 0.7 Å of both atoms' shortest: Mg–O 7.0 per nm² at 1.93–2.15 Å, Sb–Zr 3.5 per nm² at 3.09–3.67 Å, Sb–Hf 0.9 per nm² at 3.15 Å, Mg–Zr 0.9 per nm² at 3.20 Å", "structure": {"cell_A": [[-4.474, 7.237, 0.0], [-11.41, -7.237, 0.0], [0.0, 0.0, 53.76]], "symbols": "O O O Zr Hf O O Hf Zr O O O O O O Zr Hf O O Hf Zr O O O O O O Zr Hf O O Hf Zr O O O O O O Zr Hf O O Hf Zr O O O O O O Zr Hf O O Hf Zr O O O O O O Zr Hf O O Hf Zr O O O O O O Zr Hf O O Hf Zr O O O O O O Zr Hf O O Hf Zr O O O O O O Zr Hf O O Hf Zr O O O O O O Zr Hf O O Hf Zr O O O O O O Zr Hf O O Hf Zr O O O O O O Zr Hf O O Hf Zr O O O O O O Zr Hf O O Hf Zr O O O O O O Zr Hf O O Hf Zr O O O O O O Zr Hf O O Hf Zr O O O Mg Sb Sr Sb Mg Mg Sb Sr Sb Mg Mg Sb Sr Sb Mg Mg Sb Sr Sb Mg Mg Sb Sr Sb Mg Mg Sb Sr Sb Mg Mg Sb Sr Sb Mg Mg Sb Sr Sb Mg Mg Sb Sr Sb Mg Mg Sb Sr Sb Mg Mg Sb Sr Sb Mg Mg Sb Sr Sb Mg Mg Sb Sr Sb Mg Mg Sb Sr Sb Mg Mg Sb Sr Sb Mg Mg Sb Sr Sb Mg Mg Sb Sr Sb Mg Mg Sb Sr Sb Mg", "substrate_atoms": 180, "positions_from_the_learned_potential_A": [[-8.02, 4.17, 6.98], [-5.51, 4.26, 7.03], [-3.84, -0.1, 7.1], [-6.69, 2.58, 7.34], [-2.31, -1.35, 7.49], [-6.55, 0.48, 7.31], [-10.31, 2.27, 8.46], [-9.34, 4.07, 8.6], [-10.16, 0.23, 8.74], [-7.68, 2.7, 9.0], [-5.31, 5.78, 9.06], [-3.46, -1.55, 9.18], [-8.98, 0.66, 10.53], [-6.34, 0.75, 10.6], [-9.34, 3.63, 10.68], [-2.23, -1.01, 10.84], [-7.63, 2.38, 11.03], [-6.7, 4.19, 11.28], [-4.96, 5.94, 12.0], [-10.19, 0.52, 12.31], [-4.96, 3.95, 12.5], [-3.14, -0.68, 12.62], [-6.19, 2.16, 12.71], [-8.84, 2.22, 12.76], [-4.5, -2.83, 14.17], [-6.33, 4.47, 14.22], [-10.2, 0.07, 14.31], [-7.56, 2.68, 14.43], [-3.15, -1.13, 14.62], [-7.57, 0.68, 14.93], [-5.79, 2.43, 15.62], [-4.91, 4.24, 15.94], [-5.8, 0.43, 16.12], [-8.45, 3.04, 16.24], [-6.21, 5.88, 16.34], [-4.38, -1.3, 16.39], [-9.81, 0.89, 17.79], [-7.16, 0.95, 17.84], [-4.92, 3.79, 17.94], [-3.1, -0.84, 18.06], [-8.46, 2.59, 18.24], [-7.58, 4.4, 18.55], [-5.82, 6.16, 19.3], [-5.75, 0.73, 19.56], [-5.82, 4.14, 19.73], [-4.02, -0.48, 19.87], [-7.04, 2.37, 20.0], [-9.67, 2.42, 20.04], [-5.4, -2.62, 21.32], [-7.16, 4.62, 21.48], [-5.74, 0.36, 21.6], [-8.4, 2.91, 21.78], [-4.01, -0.94, 21.86], [-8.39, 0.91, 22.31], [-6.66, 2.64, 23.1], [-5.68, 4.43, 23.21], [-6.6, 0.58, 23.43], [-9.18, 3.65, 23.52], [-2.59, -1.21, 23.57], [-5.29, -1.13, 23.49], [-2.73, 4.17, 6.98], [-11.63, -2.98, 7.03], [-14.43, -0.1, 7.1], [-12.8, -4.66, 7.34], [-12.89, -1.35, 7.49], [-1.25, 0.48, 7.31], [-5.01, 2.27, 8.46], [-4.04, 4.07, 8.6], [-4.87, 0.23, 8.74], [-2.39, 2.7, 9.0], [-11.43, -1.46, 9.06], [-14.05, -1.55, 9.18], [-3.68, 0.66, 10.53], [-1.04, 0.75, 10.6], [-4.04, 3.63, 10.68], [-12.82, -1.01, 10.84], [-2.33, 2.38, 11.03], [-12.82, -3.05, 11.28], [-11.07, -1.29, 12.0], [-4.9, 0.52, 12.31], [-11.08, -3.29, 12.5], [-13.73, -0.68, 12.62], [-12.31, -5.08, 12.71], [-3.54, 2.22, 12.76], [-3.68, 4.41, 14.17], [-12.45, -2.77, 14.22], [-4.91, 0.07, 14.31], [-2.26, 2.68, 14.43], [-13.74, -1.13, 14.62], [-2.27, 0.68, 14.93], [-11.91, -4.81, 15.62], [-11.02, -3.0, 15.94], [-0.5, 0.43, 16.12], [-3.16, 3.04, 16.24], [-12.32, -1.36, 16.34], [-14.97, -1.3, 16.39], [-4.52, 0.89, 17.79], [-1.87, 0.95, 17.84], [-11.03, -3.45, 17.94], [-13.69, -0.84, 18.06], [-3.17, 2.59, 18.24], [-13.7, -2.83, 18.55], [-11.93, -1.07, 19.28], [-0.45, 0.72, 19.53], [-11.95, -3.09, 19.69], [-14.57, -0.46, 19.89], [-1.74, 2.35, 19.96], [-4.39, 2.45, 20.03], [-4.54, 4.65, 21.46], [-13.32, -2.62, 21.36], [-0.39, 0.38, 21.58], [-3.14, 2.9, 21.69], [-14.59, -0.91, 21.9], [-3.11, 0.86, 22.17], [-12.8, -4.59, 22.88], [-11.87, -2.8, 22.98], [-1.42, 0.58, 23.29], [-4.04, 3.18, 23.51], [-13.12, -1.25, 23.4], [-4.45, 6.26, 23.63], [-8.85, -3.07, 6.98], [-6.33, -2.98, 7.03], [-9.13, -0.1, 7.1], [-7.51, -4.66, 7.34], [-7.6, -1.35, 7.49], [-11.84, 0.48, 7.31], [-11.13, -4.97, 8.46], [-10.16, -3.16, 8.6], [-15.46, 0.23, 8.74], [-8.51, -4.54, 9.0], [-6.13, -1.46, 9.06], [-8.76, -1.55, 9.18], [-14.27, 0.66, 10.53], [-11.63, 0.75, 10.6], [-10.16, -3.61, 10.68], [-7.52, -1.01, 10.84], [-8.45, -4.85, 11.03], [-7.52, -3.05, 11.28], [-5.78, -1.29, 12.0], [-11.01, -6.72, 12.31], [-5.78, -3.29, 12.5], [-8.44, -0.68, 12.62], [-11.49, 2.16, 12.71], [-9.66, -5.02, 12.76], [-9.8, -2.83, 14.17], [-7.15, -2.77, 14.22], [-15.5, 0.07, 14.31], [-8.38, -4.56, 14.43], [-8.45, -1.13, 14.62], [-12.86, 0.68, 14.93], [-11.08, 2.43, 15.62], [-5.73, -3.0, 15.94], [-11.09, 0.43, 16.12], [-9.27, -4.2, 16.24], [-7.03, -1.36, 16.34], [-9.67, -1.3, 16.39], [-10.63, -6.35, 17.79], [-12.46, 0.95, 17.84], [-5.74, -3.45, 17.94], [-8.39, -0.84, 18.06], [-9.28, -4.65, 18.24], [-8.4, -2.83, 18.55], [-6.66, -1.08, 19.3], [-11.02, 0.73, 19.56], [-6.63, -3.11, 19.69], [-9.28, -0.48, 19.91], [-7.86, -4.89, 20.01], [-10.5, -4.79, 20.04], [-10.66, -2.57, 21.35], [-8.02, -2.7, 21.53], [-10.98, 0.37, 21.62], [-9.29, -4.37, 21.67], [-9.28, -0.88, 21.91], [-13.62, 0.92, 22.26], [-7.36, -4.62, 23.56], [-6.54, -2.75, 23.06], [-11.96, 0.47, 23.42], [-10.23, -3.99, 23.43], [-7.83, -1.16, 23.57], [-10.53, -1.12, 23.64], [-9.11, 1.96, 46.78], [-8.0, 4.43, 46.21], [-6.49, 2.0, 44.09], [-9.16, 2.02, 42.09], [-8.04, 4.47, 41.18], [-9.13, 1.99, 39.19], [-8.01, 4.44, 38.29], [-6.52, 2.02, 36.26], [-9.16, 2.02, 34.23], [-8.04, 4.47, 33.33], [-9.13, 1.99, 31.33], [-8.01, 4.44, 30.43], [-6.58, 2.03, 28.43], [-8.98, 1.83, 26.23], [-3.97, -2.09, 24.83], [-12.92, -0.45, 46.78], [-11.8, 2.01, 46.21], [-10.3, -0.41, 44.09], [-12.96, -0.39, 42.09], [-11.85, 2.06, 41.18], [-12.94, -0.42, 39.19], [-11.82, 2.03, 38.29], [-10.32, -0.39, 36.26], [-12.96, -0.39, 34.23], [-11.85, 2.06, 33.33], [-12.94, -0.42, 31.33], [-11.82, 2.03, 30.43], [-10.34, -0.31, 28.41], [-12.98, 0.11, 26.33], [-11.56, 2.53, 25.7], [-8.78, -2.86, 46.78], [-7.66, -0.4, 46.21], [-6.16, -2.82, 44.09], [-8.83, -2.81, 42.09], [-7.71, -0.35, 41.18], [-8.8, -2.84, 39.19], [-7.68, -0.38, 38.29], [-6.18, -2.8, 36.26], [-8.83, -2.81, 34.23], [-7.71, -0.35, 33.33], [-8.8, -2.84, 31.33], [-7.68, -0.38, 30.43], [-6.04, -2.68, 28.36], [-8.82, -2.82, 26.82], [-9.14, -0.8, 25.08], [-5.31, 4.38, 46.78], [-15.61, -0.4, 46.21], [-14.1, -2.82, 44.09], [-5.36, 4.43, 42.09], [-15.65, -0.35, 41.18], [-5.33, 4.4, 39.19], [-15.62, -0.38, 38.29], [-14.12, -2.8, 36.26], [-5.36, 4.43, 34.23], [-15.65, -0.35, 33.33], [-5.33, 4.4, 31.33], [-15.62, -0.38, 30.43], [-14.12, -2.78, 28.25], [-5.67, 4.4, 26.39], [-4.11, 6.51, 25.58], [-12.58, -5.27, 46.78], [-11.47, -2.81, 46.21], [-9.96, -5.24, 44.09], [-12.63, -5.22, 42.09], [-11.51, -2.76, 41.18], [-12.6, -5.25, 39.19], [-11.48, -2.79, 38.29], [-9.99, -5.21, 36.26], [-12.63, -5.22, 34.23], [-11.51, -2.76, 33.33], [-12.6, -5.25, 31.33], [-11.48, -2.79, 30.43], [-10.06, -5.21, 28.56], [-1.24, 1.81, 26.12], [-10.11, -4.68, 25.22], [-4.98, -0.45, 46.78], [-3.86, 2.01, 46.21], [-2.36, -0.41, 44.09], [-5.02, -0.39, 42.09], [-3.9, 2.06, 41.18], [-4.99, -0.42, 39.19], [-3.87, 2.03, 38.29], [-2.38, -0.39, 36.26], [-5.02, -0.39, 34.23], [-3.9, 2.06, 33.33], [-4.99, -0.42, 31.33], [-3.87, 2.03, 30.43], [-2.49, -0.38, 28.26], [-5.27, -0.04, 26.33], [-4.0, 2.35, 25.32]], "relaxed_positions_A": [[-8.02, 4.17, 6.98], [-5.51, 4.26, 7.03], [-3.84, -0.1, 7.1], [-6.69, 2.58, 7.34], [-2.31, -1.35, 7.49], [-6.55, 0.48, 7.31], [-10.31, 2.27, 8.46], [-9.34, 4.07, 8.6], [-10.16, 0.23, 8.74], [-7.68, 2.7, 9.0], [-5.31, 5.78, 9.06], [-3.46, -1.55, 9.18], [-8.98, 0.66, 10.53], [-6.34, 0.75, 10.6], [-9.34, 3.63, 10.68], [-2.23, -1.01, 10.84], [-7.63, 2.38, 11.03], [-6.7, 4.19, 11.28], [-4.96, 5.94, 12.0], [-10.19, 0.52, 12.31], [-4.96, 3.95, 12.5], [-3.14, -0.68, 12.62], [-6.19, 2.16, 12.71], [-8.84, 2.22, 12.76], [-4.5, -2.83, 14.17], [-6.33, 4.47, 14.22], [-10.2, 0.07, 14.31], [-7.56, 2.68, 14.43], [-3.15, -1.13, 14.62], [-7.57, 0.68, 14.93], [-5.79, 2.43, 15.62], [-4.91, 4.24, 15.94], [-5.8, 0.43, 16.12], [-8.45, 3.04, 16.24], [-6.21, 5.88, 16.34], [-4.38, -1.3, 16.39], [-9.81, 0.89, 17.79], [-7.16, 0.95, 17.84], [-4.92, 3.79, 17.94], [-3.1, -0.84, 18.06], [-8.46, 2.59, 18.24], [-7.58, 4.4, 18.55], [-5.8, 6.15, 19.26], [-5.75, 0.72, 19.59], [-5.83, 4.14, 19.76], [-4.0, -0.48, 19.87], [-7.04, 2.36, 19.98], [-9.67, 2.42, 20.03], [-5.41, -2.62, 21.32], [-7.16, 4.62, 21.45], [-5.76, 0.35, 21.6], [-8.39, 2.91, 21.79], [-4.02, -0.95, 21.88], [-8.4, 0.92, 22.29], [-6.63, 2.64, 23.07], [-5.68, 4.42, 23.22], [-6.62, 0.59, 23.48], [-9.18, 3.66, 23.5], [-2.6, -1.23, 23.55], [-5.29, -1.13, 23.51], [-2.73, 4.17, 6.98], [-11.63, -2.98, 7.03], [-14.43, -0.1, 7.1], [-12.8, -4.66, 7.34], [-12.89, -1.35, 7.49], [-1.25, 0.48, 7.31], [-5.01, 2.27, 8.46], [-4.04, 4.07, 8.6], [-4.87, 0.23, 8.74], [-2.39, 2.7, 9.0], [-11.43, -1.46, 9.06], [-14.05, -1.55, 9.18], [-3.68, 0.66, 10.53], [-1.04, 0.75, 10.6], [-4.04, 3.63, 10.68], [-12.82, -1.01, 10.84], [-2.33, 2.38, 11.03], [-12.82, -3.05, 11.28], [-11.07, -1.29, 12.0], [-4.9, 0.52, 12.31], [-11.08, -3.29, 12.5], [-13.73, -0.68, 12.62], [-12.31, -5.08, 12.71], [-3.54, 2.22, 12.76], [-3.68, 4.41, 14.17], [-12.45, -2.77, 14.22], [-4.91, 0.07, 14.31], [-2.26, 2.68, 14.43], [-13.74, -1.13, 14.62], [-2.27, 0.68, 14.93], [-11.91, -4.81, 15.62], [-11.02, -3.0, 15.94], [-0.5, 0.43, 16.12], [-3.16, 3.04, 16.24], [-12.32, -1.36, 16.34], [-14.97, -1.3, 16.39], [-4.52, 0.89, 17.79], [-1.87, 0.95, 17.84], [-11.03, -3.45, 17.94], [-13.69, -0.84, 18.06], [-3.17, 2.59, 18.24], [-13.7, -2.83, 18.55], [-11.91, -1.09, 19.25], [-0.45, 0.72, 19.55], [-11.94, -3.1, 19.71], [-14.55, -0.46, 19.88], [-1.75, 2.35, 19.94], [-4.39, 2.45, 20.02], [-4.53, 4.64, 21.45], [-13.32, -2.61, 21.37], [-0.42, 0.35, 21.56], [-3.14, 2.9, 21.7], [-14.59, -0.92, 21.9], [-3.13, 0.86, 22.18], [-12.78, -4.61, 22.83], [-11.87, -2.81, 23.01], [-1.43, 0.57, 23.29], [-4.01, 3.21, 23.51], [-13.12, -1.25, 23.39], [-4.44, 6.28, 23.63], [-8.85, -3.07, 6.98], [-6.33, -2.98, 7.03], [-9.13, -0.1, 7.1], [-7.51, -4.66, 7.34], [-7.6, -1.35, 7.49], [-11.84, 0.48, 7.31], [-11.13, -4.97, 8.46], [-10.16, -3.16, 8.6], [-15.46, 0.23, 8.74], [-8.51, -4.54, 9.0], [-6.13, -1.46, 9.06], [-8.76, -1.55, 9.18], [-14.27, 0.66, 10.53], [-11.63, 0.75, 10.6], [-10.16, -3.61, 10.68], [-7.52, -1.01, 10.84], [-8.45, -4.85, 11.03], [-7.52, -3.05, 11.28], [-5.78, -1.29, 12.0], [-11.01, -6.72, 12.31], [-5.78, -3.29, 12.5], [-8.44, -0.68, 12.62], [-11.49, 2.16, 12.71], [-9.66, -5.02, 12.76], [-9.8, -2.83, 14.17], [-7.15, -2.77, 14.22], [-15.5, 0.07, 14.31], [-8.38, -4.56, 14.43], [-8.45, -1.13, 14.62], [-12.86, 0.68, 14.93], [-11.08, 2.43, 15.62], [-5.73, -3.0, 15.94], [-11.09, 0.43, 16.12], [-9.27, -4.2, 16.24], [-7.03, -1.36, 16.34], [-9.67, -1.3, 16.39], [-10.63, -6.35, 17.79], [-12.46, 0.95, 17.84], [-5.74, -3.45, 17.94], [-8.39, -0.84, 18.06], [-9.28, -4.65, 18.24], [-8.4, -2.83, 18.55], [-6.64, -1.09, 19.26], [-11.02, 0.73, 19.57], [-6.63, -3.11, 19.71], [-9.26, -0.47, 19.89], [-7.86, -4.89, 19.99], [-10.49, -4.79, 20.04], [-10.66, -2.59, 21.37], [-8.01, -2.65, 21.51], [-11.0, 0.34, 21.59], [-9.25, -4.36, 21.72], [-9.28, -0.87, 21.9], [-13.65, 0.9, 22.23], [-7.43, -4.61, 23.37], [-6.55, -2.74, 23.07], [-11.97, 0.47, 23.39], [-10.21, -3.98, 23.45], [-7.85, -1.15, 23.57], [-10.54, -1.11, 23.61], [-9.05, 2.03, 46.81], [-7.93, 4.49, 46.24], [-6.43, 2.06, 44.12], [-9.09, 2.08, 42.12], [-7.98, 4.53, 41.21], [-9.07, 2.05, 39.22], [-7.95, 4.5, 38.31], [-6.45, 2.09, 36.29], [-9.09, 2.08, 34.26], [-7.98, 4.53, 33.35], [-9.07, 2.05, 31.36], [-7.95, 4.5, 30.45], [-6.54, 2.09, 28.44], [-8.88, 1.79, 26.11], [-3.96, -2.12, 24.88], [-12.85, -0.39, 46.81], [-11.74, 2.08, 46.24], [-10.23, -0.35, 44.12], [-12.9, -0.33, 42.12], [-11.78, 2.12, 41.21], [-12.87, -0.36, 39.22], [-11.75, 2.09, 38.31], [-10.25, -0.33, 36.29], [-12.9, -0.33, 34.26], [-11.78, 2.12, 33.35], [-12.87, -0.36, 31.36], [-11.75, 2.09, 30.45], [-10.25, -0.27, 28.46], [-12.92, 0.11, 26.33], [-11.48, 2.49, 25.83], [-8.71, -2.8, 46.81], [-7.6, -0.34, 46.24], [-6.09, -2.76, 44.12], [-8.76, -2.74, 42.12], [-7.64, -0.29, 41.21], [-8.73, -2.77, 39.22], [-7.61, -0.32, 38.31], [-6.12, -2.74, 36.29], [-8.76, -2.74, 34.26], [-7.64, -0.29, 33.35], [-8.73, -2.77, 31.36], [-7.61, -0.32, 30.45], [-6.0, -2.56, 28.42], [-8.72, -2.8, 26.78], [-9.18, -0.81, 25.06], [-5.24, 4.44, 46.81], [-15.54, -0.34, 46.24], [-14.04, -2.76, 44.12], [-5.29, 4.49, 42.12], [-15.58, -0.29, 41.21], [-5.26, 4.46, 39.22], [-15.55, -0.32, 38.31], [-14.06, -2.74, 36.29], [-5.29, 4.49, 34.26], [-15.58, -0.29, 33.35], [-5.26, 4.46, 31.36], [-15.55, -0.32, 30.45], [-14.08, -2.72, 28.34], [-5.62, 4.46, 26.37], [-4.03, 6.54, 25.56], [-12.52, -5.21, 46.81], [-11.4, -2.75, 46.24], [-9.9, -5.18, 44.12], [-12.56, -5.16, 42.12], [-11.44, -2.7, 41.21], [-12.53, -5.19, 39.22], [-11.41, -2.73, 38.31], [-9.92, -5.15, 36.29], [-12.56, -5.16, 34.26], [-11.44, -2.7, 33.35], [-12.53, -5.19, 31.36], [-11.41, -2.73, 30.45], [-9.98, -5.15, 28.61], [-1.17, 1.88, 26.08], [-10.02, -4.67, 25.24], [-4.91, -0.39, 46.81], [-3.8, 2.08, 46.24], [-2.29, -0.35, 44.12], [-4.96, -0.33, 42.12], [-3.84, 2.12, 41.21], [-4.93, -0.36, 39.22], [-3.81, 2.09, 38.31], [-2.31, -0.33, 36.29], [-4.96, -0.33, 34.26], [-3.84, 2.12, 33.35], [-4.93, -0.36, 31.36], [-3.81, 2.09, 30.45], [-2.43, -0.31, 28.3], [-5.2, 0.04, 26.29], [-3.93, 2.42, 25.34]], "largest_force_eV_per_A": 0.042}, "notes_on_the_results": {"warnings": ["The joined cell has rearranged, moving an atom of Mg in SrMg₂Sb₂ by 2.4 Å, and another search could end elsewhere."]}, "run_times": ["structure search with the learned potential PET-MAD and D3 (270 atoms): 643 s on 16 vCPUs (AMD EPYC).", "r²SCAN+rVV10 potentials and edges of a bulk crystal in our DFT code, 2 runs (5 to 12 atoms): 6 s each on 16 vCPUs (AMD EPYC).", "HSE06 band edges of a bulk crystal in our DFT code, 2 runs (5 to 12 atoms): 9 to 12 s each on 16 vCPUs (AMD EPYC).", "r²SCAN+rVV10 relaxation of a slab in our DFT code, 3 runs (90 to 270 atoms): 63 to 1,900 s each on 16 vCPUs (Intel Xeon).", "r²SCAN+rVV10 single point of a slab in our DFT code (270 atoms): 642 s on 60 vCPUs (Intel Xeon).", "r²SCAN+rVV10 single point of a slab in our DFT code, 2 runs (90 to 180 atoms): 135 to 318 s each on 16 vCPUs (Intel Xeon)."]}